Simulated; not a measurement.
{"material": "NbPd2", "structure_type": "space group Immm", "space_group": "Immm (71)", "method": "Plane-wave PAW DFT, on a perfect, fully ordered crystal. r²SCAN, PBEsol and RPBE each relaxed it at 0 K within its space group, and searched its primitive cell for a lower electronic or magnetic state. Each keeps its own lattice. The main method is r²SCAN, whose lattice and moments any further method takes, with no such search. Spin–orbit coupling is left out unless it's named. The values are thermal means at 295 K over the interpolated bands' Fermi surface, of both spins. ρλ is the resistivity times the mean free path if every state has the same path, and at equal specularity and reflection a lower one usually means that walls and grain boundaries cost less. Its mean is that of the mean conductivity. The ballistic conductance is per area of the named plane. Sheets are counted in the double-zone scheme where the space group sticks bands together. These values have no lab check of their own.", "conventional_cell_by_method": {"r²SCAN": {"a_A": 2.8291, "b_A": 3.928, "c_A": 8.4125}, "PBEsol": {"a_A": 2.8038, "b_A": 3.911, "c_A": 8.3478}, "RPBE": {"a_A": 2.8734, "b_A": 3.9707, "c_A": 8.5304}}, "primitive_cell_in_r²SCAN": {"vectors_A": [[-1.4146, 1.964, 4.2063], [1.4146, -1.964, 4.2063], [1.4146, 1.964, -4.2063]], "fractional_sites": [["Nb", 0.0, 0.0, 0.0], ["Pd", 0.3336, 0.3336, 0.0], ["Pd", 0.6664, 0.6664, 0.0]]}, "by_method": {"r²SCAN": {"rho_lambda_1e-16_ohm_m2": {"along a": 6.09, "along b": 8.05, "along c": 15.4, "mean": 8.49}, "ballistic_conductance_1e15_S_m2": {"(001)": 0.592, "(100)": 1.06, "(010)": 0.918, "(110)": 1.03, "(101)": 1.04, "(011)": 0.87, "(111)": 1.01, "mean over all planes": 0.883}, "area_of_both_spins_per_A2": 36.0, "mean_speed_1e5_m_s": 6.22, "states_per_eV_and_atom": 0.585}, "PBEsol": {"rho_lambda_1e-16_ohm_m2": {"along a": 5.8, "along b": 7.72, "along c": 15.6, "mean": 8.2}, "ballistic_conductance_1e15_S_m2": {"(001)": 0.601, "(100)": 1.11, "(010)": 0.957, "(110)": 1.08, "(101)": 1.08, "(011)": 0.901, "(111)": 1.05, "mean over all planes": 0.915}, "area_of_both_spins_per_A2": 37.3, "mean_speed_1e5_m_s": 6.09, "states_per_eV_and_atom": 0.601}, "RPBE": {"rho_lambda_1e-16_ohm_m2": {"along a": 6.34, "along b": 8.32, "along c": 16.0, "mean": 8.81}, "ballistic_conductance_1e15_S_m2": {"(001)": 0.57, "(100)": 1.02, "(010)": 0.89, "(110)": 0.991, "(101)": 1.0, "(011)": 0.842, "(111)": 0.971, "mean over all planes": 0.851}, "area_of_both_spins_per_A2": 34.7, "mean_speed_1e5_m_s": 5.63, "states_per_eV_and_atom": 0.653}, "r²SCAN with spin–orbit coupling": {"rho_lambda_1e-16_ohm_m2": {"along a": 6.11, "along b": 8.01, "along c": 15.6, "mean": 8.51}, "ballistic_conductance_1e15_S_m2": {"(001)": 0.587, "(100)": 1.06, "(010)": 0.921, "(110)": 1.03, "(101)": 1.04, "(011)": 0.872, "(111)": 1.01, "mean over all planes": 0.881}, "area_of_both_spins_per_A2": 35.9, "mean_speed_1e5_m_s": 6.16, "states_per_eV_and_atom": 0.589}, "LAK": {"rho_lambda_1e-16_ohm_m2": {"along a": 6.18, "along b": 8.25, "along c": 15.1, "mean": 8.6}, "ballistic_conductance_1e15_S_m2": {"(001)": 0.589, "(100)": 1.04, "(010)": 0.897, "(110)": 1.01, "(101)": 1.03, "(011)": 0.854, "(111)": 0.993, "mean over all planes": 0.872}, "area_of_both_spins_per_A2": 35.6, "mean_speed_1e5_m_s": 6.34, "states_per_eV_and_atom": 0.568}, "TASK": {"rho_lambda_1e-16_ohm_m2": {"along a": 6.23, "along b": 8.21, "along c": 15.0, "mean": 8.59}, "ballistic_conductance_1e15_S_m2": {"(001)": 0.594, "(100)": 1.04, "(010)": 0.901, "(110)": 1.01, "(101)": 1.02, "(011)": 0.857, "(111)": 0.991, "mean over all planes": 0.873}, "area_of_both_spins_per_A2": 35.6, "mean_speed_1e5_m_s": 6.6, "states_per_eV_and_atom": 0.547}, "HSE06": {"rho_lambda_1e-16_ohm_m2": {"along a": 6.38, "along b": 8.31, "along c": 15.4, "mean": 8.77}, "ballistic_conductance_1e15_S_m2": {"(001)": 0.578, "(100)": 1.01, "(010)": 0.888, "(110)": 0.992, "(101)": 0.997, "(011)": 0.844, "(111)": 0.972, "mean over all planes": 0.855}, "area_of_both_spins_per_A2": 34.9, "mean_speed_1e5_m_s": 7.32, "states_per_eV_and_atom": 0.486}}, "mean_rho_lambda": {"range_across_methods_as_percent_of_their_mean": 7.1, "over_copper's_in_the_same_functional": {"r²SCAN": 1.29, "PBEsol": 1.26, "RPBE": 1.27, "r²SCAN with spin–orbit coupling": 1.29, "LAK": 1.3, "TASK": 1.31, "HSE06": 1.33}}, "sheets_in_r²SCAN_at_0_K_with_at_least_1_percent_of_the_area": [{"copies": 1, "form": "open", "percent_of_the_area": 44.0, "mean_speed_1e5_m_s": 6.23}, {"copies": 1, "form": "open", "percent_of_the_area": 30.0, "mean_speed_1e5_m_s": 6.16}, {"copies": 1, "form": "open", "percent_of_the_area": 20.0, "mean_speed_1e5_m_s": 6.67}, {"copies": 1, "form": "open", "percent_of_the_area": 7.2, "mean_speed_1e5_m_s": 5.0}], "percent_of_the_projected_states_within_0.1_eV_of_the_Fermi_level_in_r²SCAN": {"Nb s": 5, "Nb p": 2, "Nb d": 53, "Pd s": 4, "Pd p": 5, "Pd d": 30}, "run_times": ["r²SCAN relaxation of the crystal, with a search for lower electronic states, in the DFT code (3 atoms): 532 s on 32 vCPUs (Intel Xeon).", "PBEsol relaxation of the crystal, with a search for lower electronic states, in the DFT code (3 atoms): 425 s on 32 vCPUs (AMD EPYC 9755).", "RPBE relaxation of the crystal, with a search for lower electronic states, in the DFT code (3 atoms): 474 s on 32 vCPUs (AMD EPYC 9755).", "r²SCAN Fermi surface, in the DFT code (3 atoms): 43 s on 16 vCPUs (AMD EPYC).", "PBEsol Fermi surface, in the DFT code (3 atoms): 29 s on 16 vCPUs (Intel Xeon).", "RPBE Fermi surface, in the DFT code (3 atoms): 20 s on 16 vCPUs (Intel Xeon 6975P-C).", "r²SCAN with spin–orbit coupling Fermi surface, in the DFT code (3 atoms): 95 s on 16 vCPUs (Intel Xeon 6975P-C).", "LAK Fermi surface, in the DFT code (3 atoms): 26 s on 16 vCPUs (AMD EPYC).", "TASK Fermi surface, in the DFT code (3 atoms): 25 s on 16 vCPUs (AMD EPYC).", "HSE06 Fermi surface, in the DFT code (3 atoms): 178 s on 16 vCPUs (Intel Xeon)."]}